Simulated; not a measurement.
{"formula": "RbKH2Br4", "space_group": "I422", "property": "orbital make-up of the electronic states", "method": {"name": "r²SCAN+rVV10, with Löwdin's projections of the states", "program": "our DFT code", "known_error": "In our tests on 61 crystals, our DFT code and VASP agreed within 0.05 eV on a centre and 1 point on a share nine times in ten, but another choice of orbitals often changes a share by 10 to 60% of itself, and typically moves a centre by 0.1 eV, or by 0.3 for an early metal's d and 0.7 for a metal's p."}, "notes": ["Our DFT code projects the states on free atoms' orbitals, made orthogonal by Löwdin's method, and our own script averages over energy, so counts and shares are approximate.", "A shell's centre is the mean energy of the middle 80% of its filled states, over all its element's atoms, and its marks are the means around their 10% and 90% points. Its count includes its share of the bonds, so a formally empty shell has one too.", "Energies are from the valence-band top, and states are counted down to −12 eV, or −17 for Rb 4p, K 3p and Br 4p. A shell may have gaps between its marks, so its centre is a mean and needn't be a level. Weight in a distant band can pull a mark far out, and the centre too.", "The shares of the highest filled and the lowest empty state are means over any states that are degenerate with them. Those within 0.3 eV can differ, since a flatter band nearby can outweigh that state.", "These states are calculated without spin–orbit coupling, which would split Br 4p and Rb 4p.", "The remaining notes are on the crystal's structure and ground state.", "The gap of a halide in r²SCAN+rVV10 is typically 25 to 35% too narrow, by our tests."], "caution": "Some of these results are doubtful; see the notes after them.", "values": {"filled_shells": {"Rb 4p": {"electrons_per_atom": 6.0, "centre_eV": -8.85, "lower_mark_eV": -8.9, "upper_mark_eV": -8.8}, "K 3p": {"electrons_per_atom": 6.0, "centre_eV": -11.95, "lower_mark_eV": -12.0, "upper_mark_eV": -11.9}, "H 1s": {"electrons_per_atom": 0.6, "centre_eV": -4.51, "lower_mark_eV": -4.7, "upper_mark_eV": -4.3}, "Br 4p": {"electrons_per_atom": 5.5, "centre_eV": -0.98, "lower_mark_eV": -3.4, "upper_mark_eV": -0.3}}, "shares_within_0.3_eV_of_the_valence_band_top_percent": {"Br 4p": 99, "the rest": 1}, "shares_within_0.3_eV_of_the_conduction_band_bottom_percent": {"H 1s": 6, "Br 4p": 5, "the rest": 89}, "shares_of_the_highest_filled_state_percent": {"Br 4p": 100}, "shares_of_the_lowest_empty_state_percent": {"H 1s": 5, "Br 4p": 3, "the rest": 92}}, "structure": {"cell": {"a": 7.39, "c": 8.214}, "sites": [["Rb", "2a", 0, 0, 0], ["K", "2b", 0, 0, 0.5], ["H", "4d", 0, 0.5, 0.25], ["Br", "8j", 0.1628, 0.6628, 0.25]], "relaxed_in": "r²SCAN+rVV10", "starting_structure": "a guess, made by putting other elements into another crystal's structure, and relaxing or resizing it with learned potentials"}, "ground_state": {"method": "r²SCAN+rVV10", "program": "our DFT code", "energy_above_hull_meV_per_atom": 3, "magnetic_order": "none"}, "notes_on_the_results": {"notes": ["The highest energy at which Rb 4p holds most of the states is −8.78 eV, and the next band begins 3.95 eV above that. The highest energy at which K 3p holds most of the states is −11.88 eV, and the next band begins 2.90 eV above that.", "The rest of the states lies in shells that aren't named, such as most elements' outer s, or in no orbital, as between the atoms. At the conduction-band bottom it is so large that the named shells are a poor description. Most metals' empty p shells aren't projected on, so their neighbours' counts and shares take in part of that weight."]}, "run_times": {"this_property": ["Our DFT code, r²SCAN+rVV10 single point with density of states (8 atoms, 5×5×5 k-mesh, 11×11×11 k-mesh for the density of states): 14 s on 16 vCPUs (AMD EPYC)."]}}